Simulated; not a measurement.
{"property": "how strain changes a point defect's energies", "host": "4H-SiC", "formula": "SiC", "defect": "C on a site of Si paired with N on a site of C", "symbol": "C_Si–N_C", "method": "Plane-wave PAW DFT, in a supercell of 400 sites with one k-point at Γ, Gaussian smearing of 0.01 eV and no symmetry, at 0 K and without vibrations, dispersion or spin–orbit coupling. Each charge starts from its own lowest site, structure and spin, which a search of many sites, rebonded shapes and random moves had found in r²SCAN and HSE06, without strain and with an older build. HSE06 relaxed the atoms to 0.005 eV/Å without strain, and to 0.01 at each strain of the series. DD-r²SCAN and r²SCAN each moved the atoms again, without strain. Each method has its own lattice and elastic constants, and its cutoff's middle is 510 eV in HSE06, 570 eV in DD-r²SCAN and 570 eV in r²SCAN. DD-r²SCAN is a dielectric-dependent global hybrid on r²SCAN, whose 15.1% of exact exchange is the inverse of r²SCAN's optical permittivity. G₀W₀ gives only the slope of the host's gap, on r²SCAN's orbitals and lattice and among 6×6×2 k-points. Each relaxed cell was searched for lower electronic states, with an open shell's net spin held. A strained one starts from the unstrained structure and magnetic order, so another form may come lower under strain. Dipoles come from the stress less the perfect supercell's, averaged over the defect's own symmetry. Charged formation energies have Kumagai and Oba's correction, with r²SCAN's static permittivity and its slope in the strain. Their dipoles take the band edge's own slope, in place of the program's estimated offset.", "known_error": "Against measurements, and as a share of their mean size, HSE06 missed the volumes of 12 dopants in Si, Ge, GaAs and diamond by 20% on average, the pressure shifts of 16 levels in Si, Ge, GaAs and InP by 19%, and the traceless dipoles of 6 defects in Si and diamond by 26%, with every clear sign right. Most of those levels' shifts are largely the band's own. No other host was checked, and so no oxide or nitride.", "definitions": "Strain and stress are positive in tension. The conventional cell's a lies along x and its b in the plane of x and y, and tensors are listed as xx, yy, zz, yz, xz and xy. The elastic dipole is minus the formation energy's slope in the strain, with the atoms' chemical potentials fixed. The relaxation volume is that energy's slope in the pressure, where 1 Å³ is 6.24 meV/GPa. It's the crystal's change of volume at a fixed number of sites. An atom's listed neighbours are only its nearest, and may leave out bonds that are over about a tenth longer. A charged defect's values depend on where its electrons go, and have the Fermi level tied to the valence band's top unless they name the conduction band. Where a strain splits either edge, dipoles and slopes take its mean, while the series takes the highest valence state and the lowest conduction one. Under biaxial strain the crystal is a film on the named plane with a free face, and under uniaxial stress a bar along the named direction with free sides, both by linear elasticity. Slopes are for the printed orientation under each equivalent plane or direction. The series takes at each sign the one that lowers the energy most, as if the defect could turn. Each charge is oriented and turned by itself, so the difference of two charges' printed slopes needn't be a level's. The values hold only for the printed form and its copies under the host's symmetry. Any form on an unlike site or along an unlike bond (basal instead of along c, or the reverse) wasn't strained, though it can lie close in energy and have slopes of the other sign.", "notes": [], "host_crystal": {"space_group": "P6_3mc", "a_b_c_Å": {"HSE06": [3.073, 3.073, 10.056], "DD-r²SCAN": [3.069, 3.069, 10.048], "r²SCAN": [3.078, 3.078, 10.077]}, "volume_per_atom_Å3": {"HSE06": 10.28, "DD-r²SCAN": 10.25, "r²SCAN": 10.33}, "bulk_modulus_GPa": {"HSE06": 232, "DD-r²SCAN": 235, "r²SCAN": 227}, "elastic_constants_in_HSE06_GPa": {"C11": 528, "C12": 115, "C13": 57, "C33": 577, "C44": 171, "C66": 207}, "band_gap_eV": {"HSE06": 3.15, "DD-r²SCAN": 3.51, "r²SCAN": 2.61}, "gap_under_pressure_meV_per_GPa": {"HSE06": 2.3, "DD-r²SCAN": 3.0, "r²SCAN": 2.3, "G₀W₀": 4.4}, "dipole_to_add_per_unit_charge_for_the_conduction_band_in_HSE06_eV": [-2.6, -2.6, 6.8, 0.0, 0.0, 0.0]}, "states": [{"charge": 1, "net_spin_μB": 0, "structure_in_HSE06": {"point_group_within_0.1_Å": "m", "in_words": "One N has 3 Si at 1.77 to 1.78 Å, and lies 0.29 Å from a site of C, which in the perfect crystal has 4 neighbours at a mean 1.88 Å. One C has 3 C at 1.52 Å, and lies 0.48 Å from a site of Si, which in the perfect crystal has 4 neighbours at a mean 1.88 Å.", "nearest_atoms_Å": ["C -1.08 -0.62 0.45", "N 1.08 0.62 -0.45", "C -2.06 0.32 -0.22", "C -0.75 -1.95 -0.22", "C -0.76 -0.44 1.92", "Si 2.40 -0.34 0.24", "Si 0.90 2.25 0.24", "Si 0.91 0.52 -2.21"]}, "Bader_charges_and_volumes_in_HSE06": "N -2.33 e and 14.8 Å³; C +0.06 e and 7.5 Å³; the perfect host's C -2.87 e and 16.3 Å³; the perfect host's Si +2.87 e and 4.3 Å³", "elastic_dipole_eV": {"HSE06": [-4.0, -12.4, -21.3, -3.1, -5.3, 7.3], "DD-r²SCAN": [-3.8, -12.5, -21.5, -3.2, -5.5, 7.5], "r²SCAN": [-3.4, -11.8, -20.7, -3.1, -5.3, 7.3]}, "relaxation_volume_Å3": {"HSE06": -8.7, "DD-r²SCAN": -8.6, "r²SCAN": -8.5}, "relaxation_volume_with_the_Fermi_level_at_the_conduction_band_Å3": {"HSE06": -8.3, "DD-r²SCAN": -8.2, "r²SCAN": -8.1}, "slopes_of_the_formation_energy": {"meV_per_%_of_biaxial_strain": {"(0 0 1)": {"HSE06": 122, "DD-r²SCAN": 124, "r²SCAN": 116}}, "meV_per_%_of_strain_under_uniaxial_stress": {"[1 0 0], [1 1 0]": {"HSE06": -3, "DD-r²SCAN": -3, "r²SCAN": -4}, "[0 1 0]": {"HSE06": 150, "DD-r²SCAN": 154, "r²SCAN": 147}}}}, {"charge": 0, "net_spin_μB": 1, "structure_in_HSE06": {"point_group_within_0.04_Å": "m", "in_words": "One N has 3 Si at 1.76 Å, and lies 0.33 Å from a site of C, which in the perfect crystal has 4 neighbours at a mean 1.88 Å. One C has 3 C at 1.56 Å, and lies 0.54 Å from a site of Si, which in the perfect crystal has 4 neighbours at a mean 1.88 Å. The largest moments, in μB, are 0.46 on C.", "nearest_atoms_Å": ["C -1.12 -0.65 0.46", "N 1.12 0.65 -0.46", "C -2.10 0.34 -0.24", "C -0.76 -1.99 -0.24", "C -0.76 -0.44 1.97", "Si 2.41 -0.34 0.23", "Si 0.91 2.26 0.23", "Si 0.91 0.53 -2.21"]}, "Bader_charges_and_volumes_in_HSE06": "N -2.35 e and 14.9 Å³; C -0.05 e and 8.1 Å³", "elastic_dipole_eV": {"HSE06": [-2.8, -12.5, -17.3, -3.4, -5.8, 8.4], "DD-r²SCAN": [-2.5, -12.5, -17.3, -3.4, -5.9, 8.6], "r²SCAN": [-2.3, -12.1, -16.9, -3.3, -5.8, 8.5]}, "relaxation_volume_Å3": {"HSE06": -7.5, "DD-r²SCAN": -7.4, "r²SCAN": -7.4}, "slopes_of_the_formation_energy": {"meV_per_%_of_biaxial_strain": {"(0 0 1)": {"HSE06": 119, "DD-r²SCAN": 118, "r²SCAN": 115}}, "meV_per_%_of_strain_under_uniaxial_stress": {"[1 0 0], [1 1 0]": {"HSE06": -12, "DD-r²SCAN": -12, "r²SCAN": -13}, "[0 1 0]": {"HSE06": 165, "DD-r²SCAN": 167, "r²SCAN": 163}}}}, {"charge": -1, "net_spin_μB": 0, "structure_in_HSE06": {"point_group_within_0.1_Å": "m", "in_words": "One N has 3 Si at 1.76 Å, and lies 0.32 Å from a site of C, which in the perfect crystal has 4 neighbours at a mean 1.88 Å. One C has 3 C at 1.59 Å, and lies 0.78 Å from a site of Si, which in the perfect crystal has 4 neighbours at a mean 1.88 Å.", "nearest_atoms_Å": ["C -1.22 -0.70 0.50", "N 1.22 0.70 -0.50", "C -2.02 0.42 -0.29", "C -0.65 -1.96 -0.29", "C -0.65 -0.37 1.96", "Si 1.00 0.58 -2.25", "Si 2.50 -0.28 0.19", "Si 1.01 2.31 0.19"]}, "Bader_charges_and_volumes_in_HSE06": "N -2.36 e and 15.1 Å³; C -0.28 e and 8.4 Å³", "elastic_dipole_eV": {"HSE06": [-3.1, -13.6, -14.1, -3.4, -5.8, 9.2], "DD-r²SCAN": [-2.9, -13.6, -14.1, -3.4, -5.8, 9.2], "r²SCAN": [-2.7, -13.2, -13.7, -3.3, -5.7, 9.1]}, "relaxation_volume_Å3": {"HSE06": -7.1, "DD-r²SCAN": -7.0, "r²SCAN": -7.0}, "relaxation_volume_with_the_Fermi_level_at_the_conduction_band_Å3": {"HSE06": -7.5, "DD-r²SCAN": -7.4, "r²SCAN": -7.4}, "slopes_of_the_formation_energy": {"meV_per_%_of_biaxial_strain": {"(0 0 1)": {"HSE06": 139, "DD-r²SCAN": 140, "r²SCAN": 135}}, "meV_per_%_of_strain_under_uniaxial_stress": {"[1 0 0], [1 1 0]": {"HSE06": -9, "DD-r²SCAN": -8, "r²SCAN": -9}, "[0 1 0]": {"HSE06": 183, "DD-r²SCAN": 183, "r²SCAN": 180}}}}], "levels": [{"transition": "(+1/0)", "above_the_valence_band_eV": {"HSE06": 1.75, "DD-r²SCAN": 1.8, "r²SCAN": 1.34}, "growth_of_its_distance_from_the_valence_band_meV_per_GPa": {"HSE06": 7, "DD-r²SCAN": 8, "r²SCAN": 7}, "growth_of_its_distance_from_the_conduction_band_meV_per_GPa": {"HSE06": -5, "DD-r²SCAN": -5, "r²SCAN": -5}}, {"transition": "(0/-1)", "above_the_valence_band_eV": {"HSE06": 2.8, "DD-r²SCAN": 3.03, "r²SCAN": 2.42}, "growth_of_its_distance_from_the_valence_band_meV_per_GPa": {"HSE06": 3, "DD-r²SCAN": 2, "r²SCAN": 3}, "growth_of_its_distance_from_the_conduction_band_meV_per_GPa": {"HSE06": 0, "DD-r²SCAN": 1, "r²SCAN": 0}}], "agreement_of_the_methods": "Each of the defect's volumes and slopes has 3 methods. Of the 15 that aren't close to zero, they agree on every sign, and their range is a median 3% of the largest size. They agree on the order of the charges' volumes.", "series_in_HSE06": {"hydrostatic_pressure": {"volume_change_%": [-1.5, 0.0, 1.5], "pressure_GPa": [3.6, 0.0, -3.38], "band_gap_eV": [3.153, 3.146, 3.138], "charge_+1": {"change_in_formation_energy_meV": [-193, 0, 185], "the_same_at_the_conduction_band_meV": [-186, 0, 177], "mean_distance_from_N_to_its_3_nearest_Si_Å": [1.769, 1.775, 1.781], "mean_distance_from_C_to_its_3_nearest_C_Å": [1.514, 1.519, 1.524]}, "charge_0": {"change_in_formation_energy_meV": [-168, 0, 160], "mean_distance_from_N_to_its_3_nearest_Si_Å": [1.758, 1.764, 1.77], "mean_distance_from_C_to_its_3_nearest_C_Å": [1.554, 1.561, 1.568]}, "charge_-1": {"change_in_formation_energy_meV": [-160, 0, 150], "mean_distance_from_N_to_its_3_nearest_Si_Å": [1.755, 1.761, 1.768], "mean_distance_from_C_to_its_3_nearest_C_Å": [1.587, 1.595, 1.603]}, "(+1/0)_above_the_valence_band_eV": [1.775, 1.75, 1.725], "(0/-1)_above_the_valence_band_eV": [2.807, 2.799, 2.789]}, "biaxial_strain_on_(0 0 1)": {"strain_%": [-2.0, -1.0, 0.0, 1.0, 2.0], "stress_GPa": [-13.7, -6.58, 0.0, 6.06, 11.62], "volume_change_per_unit_strain": 1.8, "band_gap_eV": [2.986, 3.073, 3.146, 3.145, 3.042], "rise_of_the_valence_top_beyond_its_mean_slope_meV": [13, 3, 0, 64, 161], "charge_+1": {"change_in_formation_energy_meV": [-281, -131, 0, 171, 351], "the_same_at_the_conduction_band_meV": [-441, -204, 0, 170, 247], "mean_distance_from_N_to_its_3_nearest_Si_Å": [1.766, 1.77, 1.775, 1.78, 1.784], "mean_distance_from_C_to_its_3_nearest_C_Å": [1.509, 1.514, 1.519, 1.524, 1.528]}, "charge_0": {"change_in_formation_energy_meV": [-284, -130, 0, 108, 195], "mean_distance_from_N_to_its_3_nearest_Si_Å": [1.752, 1.758, 1.764, 1.77, 1.776], "mean_distance_from_C_to_its_3_nearest_C_Å": [1.546, 1.554, 1.561, 1.568, 1.574]}, "charge_-1": {"change_in_formation_energy_meV": [-351, -157, 0, 62, 63], "mean_distance_from_N_to_its_3_nearest_Si_Å": [1.749, 1.755, 1.761, 1.768, 1.774], "mean_distance_from_C_to_its_3_nearest_C_Å": [1.58, 1.587, 1.595, 1.602, 1.609]}, "(+1/0)_above_the_valence_band_eV": [1.747, 1.75, 1.75, 1.687, 1.594], "(0/-1)_above_the_valence_band_eV": [2.732, 2.773, 2.799, 2.753, 2.667]}, "uniaxial_stress_along_[1 0 0]_unless_another_is_named": {"strain_%": [-1.0, 0.0, 1.0], "stress_GPa": [-5.12, 0.0, 4.87], "volume_change_per_unit_strain": 0.71, "band_gap_eV": [3.04, 3.146, 3.069], "rise_of_the_valence_top_beyond_its_mean_slope_meV": [55, 0, 50], "charge_+1": {"direction": ["[0 1 0]", null, "[1 0 0]"], "change_in_formation_energy_meV": [-98, 0, 40], "the_same_at_the_conduction_band_meV": [-204, 0, -37], "mean_distance_from_N_to_its_3_nearest_Si_Å": [1.77, 1.775, 1.775], "mean_distance_from_C_to_its_3_nearest_C_Å": [1.515, 1.519, 1.52]}, "charge_0": {"direction": ["[0 1 0]", null, "[1 0 0]"], "change_in_formation_energy_meV": [-167, 0, -17], "mean_distance_from_N_to_its_3_nearest_Si_Å": [1.759, 1.764, 1.765], "mean_distance_from_C_to_its_3_nearest_C_Å": [1.556, 1.561, 1.562]}, "charge_-1": {"direction": ["[0 1 0]", null, "[1 0 0]"], "change_in_formation_energy_meV": [-241, 0, -66], "mean_distance_from_N_to_its_3_nearest_Si_Å": [1.757, 1.761, 1.763], "mean_distance_from_C_to_its_3_nearest_C_Å": [1.588, 1.595, 1.595]}, "(+1/0)_above_the_valence_band_eV": [1.68, 1.75, 1.692], "(0/-1)_above_the_valence_band_eV": [2.725, 2.799, 2.75]}}, "run_times": ["HSE06 relaxation and search for lower states of the perfect supercell, in the DFT code (400 atoms): 40 s on one H200.", "HSE06 relaxation and search for lower states, in the DFT code, 3 runs (400 atoms): 42 to 49 s each on one H100.", "HSE06 relaxations and searches for lower states under strain of the perfect supercell, in the DFT code, 2 runs (400 atoms): 72 to 77 s each on one H200.", "HSE06 relaxations and searches for lower states under strain of the perfect supercell, in the DFT code, 2 runs (400 atoms): 73 to 140 s each on one H100.", "HSE06 relaxations and searches for lower states under strain, in the DFT code, 3 runs (400 atoms): 255 to 288 s each on one H100.", "DD-r²SCAN relaxation and search for lower states of the perfect supercell, in the DFT code (400 atoms): 55 s on one H200.", "DD-r²SCAN relaxation and search for lower states, in the DFT code, 3 runs (400 atoms): 51 to 65 s each on one H100.", "r²SCAN relaxation and search for lower states of the perfect supercell, in the DFT code (400 atoms): 135 s on 16 vCPUs (AMD EPYC).", "r²SCAN relaxation and search for lower states, in the DFT code, 3 runs (400 atoms): 230 to 325 s each on 16 vCPUs (AMD EPYC 9755)."]}